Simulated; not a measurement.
{"material": "I4/mcm CuAl₂(110) on I4/mmm SnF₄(001)", "family": "metals on semiconductors and insulators", "design": {"substrate": "SnF4", "film": "CuAl2", "fit": 1}, "method": "One abrupt interface between two stoichiometric slabs in vacuum, at 0 K, with the film strained to the substrate. Indices are on the axes of each space group's standard setting. Each crystal was relaxed beforehand in r²SCAN+rVV10 in VASP. The learned potential PET-MAD ranked its faces and endings, and with D3 chose the arrangement, and but for magnetic metals and some other magnets set the film's thinning and inner displacements and each slab's far face, which DFT holds as they are. r²SCAN+rVV10 in our DFT code (PAW, 480 eV, dipole correction) relaxed up to 6 Å on each side of the interface, and the same atoms of each slab alone, for up to three pairs of endings. The values are those of the pair with the highest work of separation less the cost of its two cuts, which is the potential's less what the bare slabs gain in DFT. Band edges are those of the unstrained bulk crystals in HSE06, plus any spin–orbit shift from r²SCAN in VASP, lined up by the atoms' potentials in each slab's middle, and followed to the interface along any field there.", "check_against_measurements": {"summary": "The barriers were compared with published measurements on 249 pairs, whatever face was measured and with a pair's two barriers related by its measured gap, and were 0.45 eV off for electrons and 0.53 for holes (root mean square), with the largest misses on wide gaps. Their differences between two substrates under one metal beat predicting none, though for electrons only narrowly without the gaps of over 5 eV, but those between two metals on one substrate didn't: they were 0.44 eV off against 0.38, though 70% of those measured at 0.2 eV or more had the right sign. The works were compared with those of 62 pairs, mostly from liquid drops on ceramics or glass and then raised by 28% (the median by which the solid metals' calculated surface energies exceed their liquids' measured surface tensions), and were 0.76 J/m² too high on average, most of all on nitrides, SiC and diamond, and their differences were worse than predicting none (1.04 against 0.54 J/m²). The dipole is unchecked. Where two metals' barriers were calculated to differ by 0.65 eV or more, the measured difference was typically a third of that, so a ranking of metals is the calculation's, and may not hold in real contacts. The 25 electron barriers that were calculated at 0.6 eV or less, with 1.5 eV or more for holes, were 0.5 eV too low on average. About a fifth of the library was added after this comparison: most of its magnets, ordered alloys and semimetals, every crystal of over 24 atoms, and those with Pr, Nd or a noble gas. Eleven electron barriers with those metals, seven of them Cr's, were then 0.77 eV off, or 0.43 without Cr on BN, which was 2.2 eV too low. Three more were stopped unfinished.", "properties": {"electron barrier": {"bar": "missed, with an error in a change of substrate of 0.63 eV, against a bar of 0.40 and 1.31 for predicting no change", "least_change_taken_as_resolved": "0.65 eV"}, "hole barrier": {"bar": "missed, with an error in a change of substrate of 0.80 eV, against a bar of 0.40 and 1.71 for predicting no change", "least_change_taken_as_resolved": "0.8 eV"}}, "failed": {"a barrier's change between two metals on one substrate": "an error of 0.44 eV, against a bar of 0.40 and 0.38 for predicting no change", "work of separation": "an error in a change of 1.04 J/m², against a bar of 0.45 and 0.54 for predicting no change"}}, "known_limit": "Against measurements of liquid metals on crystals with a gap, this method's works of separation did worse than predicting no change. They are those of ideal, clean faces, and can be many times the measured ones, above all on diamond, SiC and nitrides. Our DFT code often warns that a k-mesh, which is shifted off Γ, lacks the crystal's symmetry. For 107 bulk crystals with that warning, the HSE06 gaps were within 0.1 eV of VASP's. Its effect on the slabs is untested.", "warnings": ["Nothing tests how far the two crystals would react in time, or whether this interface could be grown. Other faces, endings or oxygen contents can give very different values."], "caution": "Some of these results are doubtful; see the notes after them.", "substrate": {"formula": "SnF4", "space_group": "I4/mmm", "lattice_lengths_A": [4.065, 4.065, 7.606], "face": "(001)", "cells_in_the_ending": 1, "outer_planes_before_relaxing": "F, SnF₂ at 1.9 Å", "on_the_relaxed_bare_face": "each element's outermost atom lies at a depth of 0.0 Å for F and 1.9 Å for Sn", "hse06_gap_eV": 5.54, "r2scan_rvv10_gap_without_spin_orbit_coupling_eV": 4.07, "spin_orbit_coupling_included": true, "bare_ionisation_energy_eV": 12.5, "bare_electron_affinity_eV": 6.96}, "film": {"formula": "CuAl2", "space_group": "I4/mcm", "lattice_lengths_A": [5.99, 5.99, 4.791], "face": "(110)", "cells_in_the_ending": 1, "outer_planes_before_relaxing": "Al₂, Al at 1.3 Å, Cu₂ at 2.1 Å, Al at 2.9 Å", "on_the_relaxed_bare_face": "each element's outermost atom lies at a depth of 0.0 Å for Al and 2.2 Å for Cu", "note": "The lattice lengths are the unstrained crystal's, and the bare levels the strained film's.", "bare_work_function_eV": 4.51}, "fit": "5 cells of CuAl₂(110) on 6 of SnF₄(001), with [1-13] along [100], in 99.1 Å² and 240 atoms; the film is strained by +0.5% and −2.8% in the plane and +1.0% along its normal", "values": {"electron_barrier_eV": 0.16, "hole_barrier_eV": 5.38, "work_of_separation_J_per_m2": 2.05, "shortest_distance_across_A": 1.66, "interface_dipole_eV": -2.61}, "standard_errors": {"electron_barrier_eV": 0.2, "hole_barrier_eV": 0.2, "interface_dipole_eV": 0.2}, "definitions": {"electron_barrier_eV": "The substrate's conduction edge less the Fermi level.", "hole_barrier_eV": "The Fermi level less the substrate's valence edge.", "work_of_separation_J_per_m2": "The energy to part the interface into two relaxed slabs, with the film still strained.", "shortest_distance_across_A": "The shortest distance between an atom of the substrate and one of the film.", "interface_dipole_eV": "How far joining raises the film's levels against the substrate's, from where a common vacuum level puts them.", "standard_errors": "Rough allowances for tied endings, a field in a slab, charge in r²SCAN's bands or a semimetal's gap on the k-mesh. They aren't statistical, and leave out the method's own error."}, "search": ["the learned potential PET-MAD, with D3's dispersion, relaxed 32 placings of 2 pairs of endings, and has a work of separation of 2.18 J/m² for this one", "SnF₄ ends, before relaxing and in one cell of its face, in F, SnF₂ at 1.9 Å", "CuAl₂ ends, before relaxing and in one cell of its face, in Al₂, Al at 1.3 Å, Cu₂ at 2.1 Å, Al at 2.9 Å"], "other_endings": ["in the same DFT with CuAl₂ ending in Al, Cu₂ at 0.8 Å, Al at 1.5 Å, Al₂ at 2.9 Å, which ranks 0.78 J/m² behind: electron barrier 0.27 eV, hole barrier 5.27 eV, dipole −2.79 eV and work of separation 1.25 J/m², with a bare work function of 4.44 eV for CuAl₂ and Al–F nearest across (its joined cell's furthest atom, of F, moved 2.19 Å; less sure, for charge in r²SCAN's own bands, a rearranged joined cell and the start of a reaction or of mixing)"], "bonding": "shortest distance across 1.66 Å (Al–F, the film's atom first); contacts within 1.17 times their covalent radii and 0.7 Å of both atoms' shortest: Al–F 13.1 per nm² at 1.66–1.86 Å", "structure": {"cell_A": [[-8.129, 0.0, 0.0], [-4.065, -12.194, 0.0], [0.0, 0.0, 46.08]], "symbols": "F Sn F F F F Sn F F F F Sn F F F F Sn F F F F Sn F F F F Sn F F F F Sn F F F F Sn F F F F Sn F F F F Sn F F F F Sn F F F F Sn F F F F Sn F F F F Sn F F F F Sn F F F F Sn F F F F Sn F F F F Sn F F F F Sn F F F F Sn F F F F Sn F F F F Sn F F F F Sn F F F F Sn F F F F Sn F F F F Sn F F F F Sn F F F F Sn F F F F Sn F F F F Sn F F F Al Cu Cu Al Al Al Al Cu Cu Al Al Al Al Cu Cu Al Al Al Al Cu Cu Al Al Al Al Cu Cu Al Al Al Al Cu Cu Al Al Al Al Cu Cu Al Al Al Al Cu Cu Al Al Al Al Cu Cu Al Al Al Al Cu Cu Al Al Al Al Cu Cu Al Al Al Al Cu Cu Al Al Al Al Cu Cu Al Al Al Al Cu Cu Al Al Al Al Cu Cu Al Al Al", "substrate_atoms": 150, "positions_from_the_learned_potential_A": [[-8.14, -8.13, 6.86], [-8.13, -8.13, 8.74], [-8.13, -6.1, 8.72], [-6.1, -8.13, 8.72], [-4.07, -4.06, 10.63], [-6.1, -6.1, 10.76], [-6.1, -6.1, 12.65], [-6.1, -8.13, 12.65], [-8.13, -6.1, 12.65], [-6.1, -6.1, 14.55], [-8.13, -8.13, 14.56], [-8.13, -8.13, 16.46], [-8.13, -6.1, 16.46], [-6.1, -8.13, 16.46], [-4.06, -4.06, 18.36], [-6.1, -6.1, 18.36], [-6.1, -6.1, 20.26], [-6.1, -8.13, 20.26], [-8.13, -6.1, 20.26], [-6.12, -6.53, 22.18], [-8.37, -8.5, 22.53], [-6.83, -8.39, 23.7], [-7.42, -6.6, 24.31], [-5.09, -8.02, 24.52], [-3.44, -3.58, 26.42], [-8.14, -4.06, 6.86], [-8.13, -4.07, 8.74], [-8.13, -2.03, 8.72], [-6.1, -4.07, 8.72], [-8.13, -12.19, 10.63], [-6.1, -2.03, 10.76], [-6.1, -2.03, 12.65], [-6.1, -4.06, 12.65], [-8.13, -2.03, 12.65], [-6.1, -2.03, 14.55], [-8.13, -4.06, 14.56], [-8.13, -4.06, 16.46], [-8.13, -2.03, 16.46], [-6.1, -4.06, 16.46], [-4.06, -0.0, 18.36], [-6.1, -2.03, 18.36], [-6.1, -2.03, 20.26], [-6.1, -4.06, 20.26], [-8.13, -2.03, 20.26], [-6.11, -1.55, 22.19], [-7.58, -4.1, 22.55], [-7.83, -4.2, 24.5], [-7.23, -1.85, 24.4], [-5.58, -4.47, 24.99], [-8.18, -11.77, 27.07], [-4.08, -8.13, 6.86], [-4.07, -8.13, 8.74], [-4.07, -6.1, 8.72], [-10.17, -8.13, 8.72], [-8.13, -4.06, 10.63], [-2.03, -6.1, 10.76], [-2.03, -6.1, 12.65], [-10.16, -8.13, 12.65], [-4.06, -6.1, 12.65], [-2.03, -6.1, 14.55], [-4.06, -8.13, 14.56], [-4.06, -8.13, 16.46], [-4.06, -6.1, 16.46], [-10.16, -8.13, 16.46], [-8.13, -4.06, 18.36], [-10.16, -6.1, 18.36], [-2.03, -6.1, 20.26], [-10.16, -8.13, 20.26], [-4.06, -6.1, 20.26], [-10.09, -6.14, 22.18], [-3.86, -8.23, 22.11], [-2.8, -8.08, 23.76], [-3.21, -5.85, 24.84], [-8.24, -8.67, 25.47], [-8.75, -2.12, 26.87], [-4.08, -4.06, 6.86], [-4.07, -4.07, 8.74], [-4.07, -2.03, 8.72], [-2.04, -4.07, 8.72], [-4.07, -12.19, 10.63], [-2.03, -2.03, 10.76], [-2.03, -2.03, 12.65], [-2.03, -4.06, 12.65], [-4.06, -2.03, 12.65], [-2.03, -2.03, 14.55], [-4.06, -4.06, 14.56], [-4.06, -4.06, 16.46], [-4.06, -2.03, 16.46], [-2.03, -4.06, 16.46], [-0.0, -0.0, 18.36], [-2.03, -2.03, 18.36], [-2.03, -2.03, 20.26], [-2.03, -4.06, 20.26], [-4.06, -2.03, 20.26], [-2.13, -2.01, 22.19], [-4.15, -4.31, 22.44], [-3.79, -4.05, 24.3], [-4.36, -2.17, 24.25], [-1.93, -3.46, 24.24], [-6.4, -0.8, 27.07], [-8.14, -12.19, 6.86], [-4.07, -0.0, 8.74], [-8.13, -10.16, 8.72], [-2.04, -0.0, 8.72], [-4.07, -8.13, 10.63], [-6.1, -10.16, 10.76], [-6.1, -10.16, 12.65], [-2.03, 0.0, 12.65], [-8.13, -10.16, 12.65], [-6.1, -10.16, 14.55], [-8.13, -12.19, 14.56], [-4.06, 0.0, 16.46], [-8.13, -10.16, 16.46], [-2.03, 0.0, 16.46], [-4.06, -8.13, 18.36], [-6.1, -10.16, 18.36], [-6.1, -10.16, 20.26], [-2.03, 0.0, 20.26], [-8.13, -10.16, 20.26], [-6.03, -9.78, 22.19], [-7.81, -11.92, 22.25], [-2.93, -0.33, 23.94], [-6.71, -10.22, 24.46], [-4.23, -12.14, 25.53], [-10.38, -8.15, 26.94], [-4.08, -12.19, 6.86], [-0.0, -0.0, 8.74], [-4.07, -10.16, 8.72], [-6.1, -0.0, 8.72], [-8.13, -8.13, 10.63], [-10.16, -10.16, 10.76], [-10.16, -10.16, 12.65], [-6.1, 0.0, 12.65], [-4.06, -10.16, 12.65], [-10.16, -10.16, 14.55], [-12.19, -12.19, 14.56], [0.0, 0.0, 16.46], [-4.06, -10.16, 16.46], [-6.1, 0.0, 16.46], [-8.13, -8.13, 18.36], [-10.16, -10.16, 18.36], [-10.16, -10.16, 20.26], [-6.1, 0.0, 20.26], [-4.06, -10.16, 20.26], [-10.22, -10.55, 22.19], [-4.43, -12.19, 22.55], [-6.96, -0.0, 23.71], [-11.41, -10.31, 24.29], [-9.29, -11.98, 24.55], [-8.2, -6.59, 26.89], [-4.27, -11.71, 39.22], [-4.27, -9.27, 38.77], [-6.3, -10.48, 38.72], [-10.36, -10.48, 38.01], [-4.89, -10.5, 36.63], [-7.7, -0.71, 36.63], [-10.36, -10.48, 35.29], [-6.3, -10.48, 34.53], [-4.27, -9.26, 34.51], [-4.27, -11.7, 33.73], [-10.97, -9.31, 32.41], [-9.73, -11.67, 32.4], [-4.28, -11.73, 31.03], [-4.26, -9.27, 30.34], [-6.31, -10.48, 30.28], [-10.36, -10.47, 29.59], [-4.92, -10.45, 28.25], [-8.15, -0.45, 27.18], [-4.27, -1.95, 39.22], [-8.33, -11.71, 38.77], [-6.3, -0.73, 38.72], [-2.23, -0.73, 38.01], [-4.89, -0.75, 36.63], [-3.64, -3.15, 36.63], [-2.23, -0.73, 35.29], [-6.3, -0.73, 34.53], [-8.33, -11.7, 34.51], [-4.27, -1.95, 33.73], [-6.92, -11.74, 32.4], [-1.61, -1.93, 32.37], [-4.27, -1.95, 31.07], [-8.33, -11.72, 30.27], [-6.3, -0.73, 30.27], [-2.2, -0.73, 29.45], [-4.92, -0.82, 28.16], [-3.74, -3.13, 28.12], [-4.27, -6.83, 39.22], [-4.27, -4.39, 38.77], [-6.3, -5.61, 38.72], [-2.23, -5.61, 38.01], [-4.89, -5.63, 36.63], [-3.64, -8.03, 36.63], [-2.23, -5.6, 35.29], [-6.3, -5.6, 34.53], [-4.27, -4.38, 34.51], [-4.27, -6.83, 33.73], [-2.87, -4.41, 32.37], [-9.73, -6.78, 32.39], [-4.3, -6.84, 31.05], [-4.27, -4.38, 30.25], [-6.32, -5.62, 30.34], [-2.25, -5.62, 29.45], [-4.91, -5.79, 28.28], [-3.57, -8.01, 28.23], [-8.33, -4.39, 39.22], [-8.33, -1.95, 38.77], [-2.23, -3.17, 38.72], [-6.3, -3.17, 38.01], [-8.96, -3.19, 36.63], [-7.7, -5.59, 36.63], [-6.3, -3.17, 35.29], [-2.23, -3.17, 34.53], [-8.33, -1.95, 34.51], [-8.33, -4.39, 33.73], [-6.94, -1.97, 32.39], [-5.68, -4.33, 32.41], [-8.35, -4.39, 31.07], [-8.32, -1.94, 30.24], [-2.24, -3.15, 30.18], [-6.29, -3.16, 29.46], [-8.88, -3.3, 28.27], [-7.58, -5.48, 28.17], [-8.33, -9.27, 39.22], [-8.33, -6.83, 38.77], [-10.36, -8.05, 38.72], [-6.3, -8.05, 38.01], [-8.96, -8.06, 36.63], [-7.7, -10.47, 36.63], [-6.3, -8.04, 35.29], [-10.36, -8.04, 34.53], [-8.33, -6.82, 34.51], [-8.33, -9.26, 33.73], [-6.94, -6.86, 32.4], [-5.68, -9.23, 32.41], [-8.3, -9.21, 31.05], [-8.34, -6.83, 30.19], [-10.36, -8.03, 30.3], [-6.31, -8.07, 29.38], [-8.59, -8.31, 27.12], [-7.74, -10.39, 28.25]], "relaxed_positions_A": [[-8.14, -8.13, 6.86], [-8.13, -8.13, 8.74], [-8.13, -6.1, 8.72], [-6.1, -8.13, 8.72], [-4.07, -4.06, 10.63], [-6.1, -6.1, 10.76], [-6.1, -6.1, 12.65], [-6.1, -8.13, 12.65], [-8.13, -6.1, 12.65], [-6.1, -6.1, 14.55], [-8.13, -8.13, 14.56], [-8.13, -8.13, 16.46], [-8.13, -6.1, 16.46], [-6.1, -8.13, 16.46], [-4.06, -4.06, 18.36], [-6.1, -6.1, 18.36], [-6.1, -6.1, 20.26], [-6.1, -8.13, 20.26], [-8.13, -6.1, 20.26], [-6.14, -6.65, 22.25], [-8.3, -8.45, 22.52], [-6.66, -8.24, 23.55], [-7.38, -6.74, 24.58], [-4.93, -7.88, 24.45], [-3.21, -3.47, 26.45], [-8.14, -4.06, 6.86], [-8.13, -4.07, 8.74], [-8.13, -2.03, 8.72], [-6.1, -4.07, 8.72], [-8.13, -12.19, 10.63], [-6.1, -2.03, 10.76], [-6.1, -2.03, 12.65], [-6.1, -4.06, 12.65], [-8.13, -2.03, 12.65], [-6.1, -2.03, 14.55], [-8.13, -4.06, 14.56], [-8.13, -4.06, 16.46], [-8.13, -2.03, 16.46], [-6.1, -4.06, 16.46], [-4.06, 0.0, 18.36], [-6.1, -2.03, 18.36], [-6.1, -2.03, 20.26], [-6.1, -4.06, 20.26], [-8.13, -2.03, 20.26], [-6.14, -1.39, 22.24], [-7.37, -4.11, 22.66], [-7.63, -4.1, 24.61], [-7.11, -1.84, 24.47], [-5.4, -4.36, 25.01], [-8.19, -11.76, 27.18], [-4.08, -8.13, 6.86], [-4.07, -8.13, 8.74], [-4.07, -6.1, 8.72], [-10.17, -8.13, 8.72], [-8.13, -4.06, 10.63], [-2.03, -6.1, 10.76], [-2.03, -6.1, 12.65], [-10.16, -8.13, 12.65], [-4.06, -6.1, 12.65], [-2.03, -6.1, 14.55], [-4.06, -8.13, 14.56], [-4.06, -8.13, 16.46], [-4.06, -6.1, 16.46], [-10.16, -8.13, 16.46], [-8.13, -4.06, 18.36], [-10.16, -6.1, 18.36], [-2.03, -6.1, 20.26], [-10.16, -8.13, 20.26], [-4.06, -6.1, 20.26], [-10.07, -6.11, 22.19], [-3.81, -8.29, 22.08], [-2.76, -8.07, 23.75], [-3.03, -5.75, 24.92], [-8.83, -8.93, 25.35], [-8.74, -2.06, 27.0], [-4.08, -4.06, 6.86], [-4.07, -4.07, 8.74], [-4.07, -2.03, 8.72], [-2.04, -4.07, 8.72], [-4.07, -12.19, 10.63], [-2.03, -2.03, 10.76], [-2.03, -2.03, 12.65], [-2.03, -4.06, 12.65], [-4.06, -2.03, 12.65], [-2.03, -2.03, 14.55], [-4.06, -4.06, 14.56], [-4.06, -4.06, 16.46], [-4.06, -2.03, 16.46], [-2.03, -4.06, 16.46], [0.0, 0.0, 18.36], [-2.03, -2.03, 18.36], [-2.03, -2.03, 20.26], [-2.03, -4.06, 20.26], [-4.06, -2.03, 20.26], [-2.13, -2.01, 22.18], [-4.06, -4.34, 22.51], [-3.58, -3.99, 24.33], [-4.14, -2.11, 24.23], [-1.71, -3.42, 24.22], [-6.42, -0.7, 27.06], [-8.14, -12.19, 6.86], [-4.07, -0.0, 8.74], [-8.13, -10.16, 8.72], [-2.04, -0.0, 8.72], [-4.07, -8.13, 10.63], [-6.1, -10.16, 10.76], [-6.1, -10.16, 12.65], [-2.03, 0.0, 12.65], [-8.13, -10.16, 12.65], [-6.1, -10.16, 14.55], [-8.13, -12.19, 14.56], [-4.06, 0.0, 16.46], [-8.13, -10.16, 16.46], [-2.03, 0.0, 16.46], [-4.06, -8.13, 18.36], [-6.1, -10.16, 18.36], [-6.1, -10.16, 20.26], [-2.03, 0.0, 20.26], [-8.13, -10.16, 20.26], [-5.99, -9.75, 22.23], [-7.77, -11.85, 22.27], [-2.92, -0.16, 24.0], [-6.67, -9.89, 24.62], [-4.27, -12.18, 25.43], [-10.73, -8.2, 26.98], [-4.08, -12.19, 6.86], [-0.0, -0.0, 8.74], [-4.07, -10.16, 8.72], [-6.1, -0.0, 8.72], [-8.13, -8.13, 10.63], [-10.16, -10.16, 10.76], [-10.16, -10.16, 12.65], [-6.1, 0.0, 12.65], [-4.06, -10.16, 12.65], [-10.16, -10.16, 14.55], [-12.19, -12.19, 14.56], [0.0, 0.0, 16.46], [-4.06, -10.16, 16.46], [-6.1, 0.0, 16.46], [-8.13, -8.13, 18.36], [-10.16, -10.16, 18.36], [-10.16, -10.16, 20.26], [-6.1, 0.0, 20.26], [-4.06, -10.16, 20.26], [-10.24, -10.65, 22.22], [-4.49, -12.15, 22.64], [-6.9, 0.02, 23.65], [-11.34, -10.31, 24.35], [-9.25, -11.96, 24.57], [-8.47, -6.82, 27.0], [-4.32, -11.7, 39.33], [-4.32, -9.26, 38.87], [-6.35, -10.48, 38.83], [-10.42, -10.48, 38.11], [-4.95, -10.5, 36.73], [-7.75, -0.71, 36.73], [-10.42, -10.48, 35.4], [-6.35, -10.48, 34.63], [-4.32, -9.26, 34.61], [-4.32, -11.7, 33.83], [-11.04, -9.29, 32.5], [-9.78, -11.67, 32.48], [-4.32, -11.73, 31.12], [-4.31, -9.26, 30.4], [-6.38, -10.48, 30.36], [-10.42, -10.44, 29.63], [-4.96, -10.55, 28.39], [-8.16, -0.36, 27.08], [-4.32, -1.95, 39.33], [-8.38, -11.7, 38.87], [-6.35, -0.72, 38.83], [-2.29, -0.73, 38.11], [-4.95, -0.74, 36.73], [-3.69, -3.14, 36.73], [-2.29, -0.72, 35.4], [-6.35, -0.72, 34.63], [-8.38, -11.7, 34.61], [-4.32, -1.94, 33.83], [-6.99, -11.74, 32.48], [-1.68, -1.94, 32.46], [-4.34, -1.95, 31.15], [-8.41, -11.71, 30.33], [-6.37, -0.73, 30.31], [-2.3, -0.75, 29.6], [-4.97, -0.84, 28.19], [-3.8, -3.15, 28.1], [-4.32, -6.82, 39.33], [-4.32, -4.38, 38.87], [-6.35, -5.6, 38.83], [-2.29, -5.6, 38.11], [-4.95, -5.62, 36.73], [-3.69, -8.02, 36.73], [-2.29, -5.6, 35.4], [-6.35, -5.6, 34.63], [-4.32, -4.38, 34.61], [-4.32, -6.82, 33.83], [-2.92, -4.42, 32.46], [-9.79, -6.77, 32.48], [-4.33, -6.8, 31.14], [-4.34, -4.38, 30.34], [-6.37, -5.6, 30.4], [-2.31, -5.61, 29.51], [-5.08, -5.66, 28.2], [-3.72, -7.87, 28.37], [-8.39, -4.38, 39.33], [-8.38, -1.95, 38.87], [-2.29, -3.16, 38.83], [-6.35, -3.16, 38.11], [-9.01, -3.18, 36.73], [-7.75, -5.58, 36.73], [-6.35, -3.16, 35.4], [-2.29, -3.16, 34.63], [-8.38, -1.94, 34.61], [-8.38, -4.38, 33.83], [-6.99, -1.97, 32.48], [-5.72, -4.34, 32.51], [-8.41, -4.4, 31.15], [-8.38, -1.97, 30.36], [-2.31, -3.17, 30.21], [-6.33, -3.18, 29.5], [-8.85, -3.32, 28.33], [-7.72, -5.61, 28.15], [-8.39, -9.26, 39.33], [-8.38, -6.82, 38.87], [-10.42, -8.04, 38.83], [-6.35, -8.04, 38.11], [-9.01, -8.06, 36.73], [-7.75, -10.46, 36.73], [-6.35, -8.04, 35.4], [-10.41, -8.04, 34.63], [-8.38, -6.82, 34.61], [-8.38, -9.26, 33.83], [-6.97, -6.85, 32.49], [-5.73, -9.24, 32.5], [-8.37, -9.22, 31.13], [-8.38, -6.82, 30.32], [-10.4, -8.02, 30.37], [-6.32, -8.03, 29.5], [-8.96, -8.52, 26.96], [-7.8, -10.32, 28.3]], "largest_force_eV_per_A": 0.062}, "notes_on_the_results": {"warnings": ["The Fermi level has reached r²SCAN's own conduction band, whose carriers hold it back, so the barriers are less sure. The edges are read just behind the relaxed atoms.", "The joined cell has rearranged, moving an atom of F in SnF₄ by 2.3 Å and an atom of Al in CuAl₂ by 1.3 Å, and another search could end elsewhere.", "The crystals have begun to react or mix, and the values include that. These atoms have lost at least half of their shortest bonds to their own crystal, and are bonded to the other: 7 F of SnF₄ (from Sn to Al) and 2 Al of CuAl₂ (from Cu to F)."]}, "run_times": ["structure search with the learned potential PET-MAD and D3 (240 atoms): 988 s on 16 vCPUs (AMD EPYC).", "r²SCAN+rVV10 potentials and edges of a bulk crystal in our DFT code (5 atoms): 5 s on 16 vCPUs (AMD EPYC).", "HSE06 band edges of a bulk crystal in our DFT code (5 atoms): 6 s on 16 vCPUs (AMD EPYC).", "r²SCAN+rVV10 relaxation of a slab in our DFT code, 6 runs (90 to 240 atoms): 98 to 2,705 s each on 16 vCPUs (AMD EPYC, Intel Xeon).", "r²SCAN+rVV10 single point of a slab in our DFT code, 2 runs (240 atoms): 380 to 472 s each on 60 vCPUs (Intel Xeon).", "r²SCAN+rVV10 single point of a slab in our DFT code, 3 runs (90 to 150 atoms): 166 to 230 s each on 16 vCPUs (AMD EPYC, Intel Xeon)."]}